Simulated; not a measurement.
{"series": "The cleavage of cubic perovskite BaSnO3", "what_changes": "the plane", "about": "These values are gathered from the members' own records, and the series may have further members that aren't given here. A pair of members is compared in the methods that have both. The methods disagree on it if two put it in opposite orders, each by more than any stated margin, and it's otherwise too close to tell if one is within that margin. Signs are counted likewise. A percentage is null where the mean size is within the margin. Agreement between methods doesn't show that they're right.", "quantities": [{"quantity": "the lowest relaxed work of separation, in J/m²", "methods_and_checks": ["The work of separation is the energy to part the crystal at a cut, per unit area, and so is the sum of the two new faces' energies. The rigid one moves the two sides apart with no atom relaxed, and the traction is its slope with the opening. r²SCAN relaxed a member in VASP 6.6.1 (a patched build), and any other functional is a single point on its structures, strained to its own lattice but for HSE06 and r²SCAN+rVV10. On the cases calculated so far, the main method missed its check against published measurements, most of them taken from abstracts or at second hand: Griffith's toughness was off by 31% (0.18 MPa√m) at the median of 37 measured planes of brittle crystals, and too low in 25, and the order was right in 92% of the pairs whose measurements differ by over 30%. The plane of lowest toughness was one that is seen to cleave most readily in 36 of 47 crystals."], "members": [{"member": "(1 0 0)", "note": "The cut's two faces differ, and charge or a field can pass between them through so thin a slab. The work may then depend on its thickness.", "r2SCAN": 2.41, "PBEsol": 2.21, "r2SCAN+rVV10": 2.81, "HSE06": 2.24}, {"member": "(1 1 0)", "note": "The wider slab's relaxation reaches its held middle, whose bonds changed by up to 3.5% and whose forces reach 0.5 eV/Å. So a thicker slab may give a lower work.", "r2SCAN": 2.83, "PBEsol": 2.55, "r2SCAN+rVV10": 3.27, "HSE06": 2.58}, {"member": "(1 1 1)", "note": "The narrow slab's relaxation reaches its held middle, whose bonds changed by up to 7.6% and whose forces reach 0.6 eV/Å. So a thicker slab may give a lower work. The cut's two faces differ, and charge or a field can pass between them through so thin a slab. The work may then depend on its thickness. The rigid cut has no gap, as is usual for a polar cut, whose work may be much lower with a stepped cut in a larger cell than was searched. A relaxation ended before it had converged.", "r2SCAN": 3.07, "PBEsol": 2.82, "r2SCAN+rVV10": 3.56, "HSE06": 2.76}], "agreement": {"margin": 0.03, "all methods": {"on_each_member's_sign": {"agree": 3, "disagree": 0}, "on_each_pair's_order": {"agree": 3, "disagree": 0}}, "PBEsol against r2SCAN": {"on_each_member's_sign": {"agree": 3, "disagree": 0}, "on_each_pair's_order": {"agree": 3, "disagree": 0}, "mean_difference": -0.243, "mean_absolute_difference_as_percent_of_the_mean_size": 8.8, "mean_absolute_difference_in_changes_between_members_as_percent_of_their_mean_size": 12.1}, "r2SCAN+rVV10 against r2SCAN": {"on_each_member's_sign": {"agree": 3, "disagree": 0}, "on_each_pair's_order": {"agree": 3, "disagree": 0}, "mean_difference": 0.443, "mean_absolute_difference_as_percent_of_the_mean_size": 16.0, "mean_absolute_difference_in_changes_between_members_as_percent_of_their_mean_size": 13.6}, "HSE06 against r2SCAN": {"on_each_member's_sign": {"agree": 3, "disagree": 0}, "on_each_pair's_order": {"agree": 3, "disagree": 0}, "mean_difference": -0.243, "mean_absolute_difference_as_percent_of_the_mean_size": 8.8, "mean_absolute_difference_in_changes_between_members_as_percent_of_their_mean_size": 21.2}}}, {"quantity": "the rigid work of separation, in J/m²", "methods_and_checks": ["The work of separation is the energy to part the crystal at a cut, per unit area, and so is the sum of the two new faces' energies. The rigid one moves the two sides apart with no atom relaxed, and the traction is its slope with the opening. r²SCAN relaxed a member in VASP 6.6.1 (a patched build), and any other functional is a single point on its structures, strained to its own lattice but for HSE06 and r²SCAN+rVV10. On the cases calculated so far, the main method missed its check against published measurements, most of them taken from abstracts or at second hand: Griffith's toughness was off by 31% (0.18 MPa√m) at the median of 37 measured planes of brittle crystals, and too low in 25, and the order was right in 92% of the pairs whose measurements differ by over 30%. The plane of lowest toughness was one that is seen to cleave most readily in 36 of 47 crystals."], "members": [{"member": "(1 0 0)", "note": "The cut's two faces differ, and charge or a field can pass between them through so thin a slab. The work may then depend on its thickness.", "r2SCAN": 2.5, "PBEsol": 2.32, "r2SCAN+rVV10": 2.92}, {"member": "(1 1 0)", "note": "The wider slab's relaxation reaches its held middle, whose bonds changed by up to 3.5% and whose forces reach 0.5 eV/Å. So a thicker slab may give a lower work.", "r2SCAN": 4.02, "PBEsol": 3.68, "r2SCAN+rVV10": 4.45}, {"member": "(1 1 1)", "note": "The narrow slab's relaxation reaches its held middle, whose bonds changed by up to 7.6% and whose forces reach 0.6 eV/Å. So a thicker slab may give a lower work. The cut's two faces differ, and charge or a field can pass between them through so thin a slab. The work may then depend on its thickness. The rigid cut has no gap, as is usual for a polar cut, whose work may be much lower with a stepped cut in a larger cell than was searched. A relaxation ended before it had converged.", "r2SCAN": 4.45, "PBEsol": 4.13, "r2SCAN+rVV10": 4.91}], "agreement": {"margin": 0.03, "all methods": {"on_each_member's_sign": {"agree": 3, "disagree": 0}, "on_each_pair's_order": {"agree": 3, "disagree": 0}}, "PBEsol against r2SCAN": {"on_each_member's_sign": {"agree": 3, "disagree": 0}, "on_each_pair's_order": {"agree": 3, "disagree": 0}, "mean_difference": -0.28, "mean_absolute_difference_as_percent_of_the_mean_size": 7.7, "mean_absolute_difference_in_changes_between_members_as_percent_of_their_mean_size": 8.2}, "r2SCAN+rVV10 against r2SCAN": {"on_each_member's_sign": {"agree": 3, "disagree": 0}, "on_each_pair's_order": {"agree": 3, "disagree": 0}, "mean_difference": 0.437, "mean_absolute_difference_as_percent_of_the_mean_size": 11.9, "mean_absolute_difference_in_changes_between_members_as_percent_of_their_mean_size": 2.1}}}, {"quantity": "the peak of the rigid traction, in GPa", "methods_and_checks": ["The work of separation is the energy to part the crystal at a cut, per unit area, and so is the sum of the two new faces' energies. The rigid one moves the two sides apart with no atom relaxed, and the traction is its slope with the opening. r²SCAN relaxed a member in VASP 6.6.1 (a patched build), and any other functional is a single point on its structures, strained to its own lattice but for HSE06 and r²SCAN+rVV10. On the cases calculated so far, the main method missed its check against published measurements, most of them taken from abstracts or at second hand: Griffith's toughness was off by 31% (0.18 MPa√m) at the median of 37 measured planes of brittle crystals, and too low in 25, and the order was right in 92% of the pairs whose measurements differ by over 30%. The plane of lowest toughness was one that is seen to cleave most readily in 36 of 47 crystals."], "members": [{"member": "(1 0 0)", "note": "The cut's two faces differ, and charge or a field can pass between them through so thin a slab. The work may then depend on its thickness.", "r2SCAN": 18.7, "PBEsol": 18.0, "r2SCAN+rVV10": 20.2}, {"member": "(1 1 0)", "note": "The wider slab's relaxation reaches its held middle, whose bonds changed by up to 3.5% and whose forces reach 0.5 eV/Å. So a thicker slab may give a lower work.", "r2SCAN": 26.1, "PBEsol": 24.1, "r2SCAN+rVV10": 27.4}, {"member": "(1 1 1)", "note": "The narrow slab's relaxation reaches its held middle, whose bonds changed by up to 7.6% and whose forces reach 0.6 eV/Å. So a thicker slab may give a lower work. The cut's two faces differ, and charge or a field can pass between them through so thin a slab. The work may then depend on its thickness. The rigid cut has no gap, as is usual for a polar cut, whose work may be much lower with a stepped cut in a larger cell than was searched. A relaxation ended before it had converged.", "r2SCAN": 28.1, "PBEsol": 25.8, "r2SCAN+rVV10": 29.4}], "agreement": {"margin": 0.3, "all methods": {"on_each_member's_sign": {"agree": 3, "disagree": 0}, "on_each_pair's_order": {"agree": 3, "disagree": 0}}, "PBEsol against r2SCAN": {"on_each_member's_sign": {"agree": 3, "disagree": 0}, "on_each_pair's_order": {"agree": 3, "disagree": 0}, "mean_difference": -1.67, "mean_absolute_difference_as_percent_of_the_mean_size": 6.9, "mean_absolute_difference_in_changes_between_members_as_percent_of_their_mean_size": 17.0}, "r2SCAN+rVV10 against r2SCAN": {"on_each_member's_sign": {"agree": 3, "disagree": 0}, "on_each_pair's_order": {"agree": 3, "disagree": 0}, "mean_difference": 1.37, "mean_absolute_difference_as_percent_of_the_mean_size": 5.6, "mean_absolute_difference_in_changes_between_members_as_percent_of_their_mean_size": 2.1}}}, {"quantity": "Griffith's toughness at its least, in MPa√m", "methods_and_checks": ["The work of separation is the energy to part the crystal at a cut, per unit area, and so is the sum of the two new faces' energies. The rigid one moves the two sides apart with no atom relaxed, and the traction is its slope with the opening. r²SCAN relaxed a member in VASP 6.6.1 (a patched build), and any other functional is a single point on its structures, strained to its own lattice but for HSE06 and r²SCAN+rVV10. On the cases calculated so far, the main method missed its check against published measurements, most of them taken from abstracts or at second hand: Griffith's toughness was off by 31% (0.18 MPa√m) at the median of 37 measured planes of brittle crystals, and too low in 25, and the order was right in 92% of the pairs whose measurements differ by over 30%. The plane of lowest toughness was one that is seen to cleave most readily in 36 of 47 crystals."], "members": [{"member": "(1 0 0)", "note": "The cut's two faces differ, and charge or a field can pass between them through so thin a slab. The work may then depend on its thickness.", "r2SCAN": 0.8}, {"member": "(1 1 0)", "note": "The wider slab's relaxation reaches its held middle, whose bonds changed by up to 3.5% and whose forces reach 0.5 eV/Å. So a thicker slab may give a lower work.", "r2SCAN": 0.87}, {"member": "(1 1 1)", "note": "The narrow slab's relaxation reaches its held middle, whose bonds changed by up to 7.6% and whose forces reach 0.6 eV/Å. So a thicker slab may give a lower work. The cut's two faces differ, and charge or a field can pass between them through so thin a slab. The work may then depend on its thickness. The rigid cut has no gap, as is usual for a polar cut, whose work may be much lower with a stepped cut in a larger cell than was searched. A relaxation ended before it had converged.", "r2SCAN": 0.91}]}]}